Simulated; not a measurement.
{"material": "amorphous Ge₄₀Ga₁₄S₂₃Te₂₃", "family": "chalcogenide glasses", "design": {"Ge": 40, "As": 0, "Sb": 0, "Si": 0, "Ga": 14, "chalcogens": {"Te": 50, "S": 50}}, "nominal_atomic_percent": {"Ge": 40, "Ga": 14, "S": 23.0, "Te": 23.0}, "method": "One small cell of this glass, which a learned potential quenched from the melt. r²SCAN-D3 in the DFT code relaxed the atoms without spin, in a cell whose volume the potential had set, and HSE06 was run on the result. A gap lies between a cell's highest filled and lowest empty levels at Γ. The gap without tail states leaves about four orbitals per hundred atoms out of each band. The formation energy is from the elements' crystals, with no correction. The quench is many orders of magnitude faster than any real melt's, and the glass has no hydrogen or pores, so a deposited film may be denser or lighter. This composition may crystallise or unmix when it is really melted. In tests r²SCAN-D3 lowered the potential's resting cells by 20 to 75 meV/atom, so the potential's structures are approximate.", "check_against_measurements": "None of these values has been checked against measurements.", "atoms_in_the_cell": {"Ga": 12, "Ge": 33, "S": 19, "Te": 19}, "shows_crystalline_order": false, "formation_energy_ev_per_atom": -0.146, "r2scan_gap_ev": 0.601, "r2scan_gap_without_tail_states_ev": 1.312, "hse06_gap_ev": 0.828, "hse06_gap_without_tail_states_ev": 1.65, "relaxation": {"converged": true, "steps": 25, "energy_change_ev": -2.644, "largest_force_left_ev_per_angstrom": 0.044}, "structure_from_the_learned_potential": {"cubic_cell_side_angstrom": 13.123, "positions_angstrom": {"Ga": [[3.212, 8.519, 3.746], [6.82, 2.459, 2.496], [6.796, 8.487, 1.884], [9.694, 7.328, 4.263], [6.018, 12.605, 9.387], [9.63, 7.682, 8.422], [3.317, 2.331, 1.366], [11.179, 12.691, 7.238], [2.708, 9.756, 8.182], [11.449, 13.121, 0.698], [4.075, 6.217, 0.473], [10.596, 0.748, 10.586]], "Ge": [[6.377, 9.163, 6.061], [7.404, 5.435, 6.242], [12.617, 3.316, 3.248], [4.4, 12.402, 5.585], [2.528, 9.243, 10.76], [12.199, 7.254, 4.579], [10.533, 6.042, 0.745], [0.547, 4.076, 9.689], [3.588, 6.24, 6.44], [5.325, 2.645, 8.782], [6.832, 11.587, 5.628], [1.094, 1.994, 8.346], [5.588, 8.24, 3.956], [7.268, 5.592, 11.446], [5.573, 5.929, 4.742], [8.377, 7.727, 6.329], [12.259, 10.205, 11.685], [11.152, 4.446, 10.024], [5.26, 2.349, 11.402], [1.071, 10.531, 6.444], [12.42, 5.716, 6.654], [1.884, 4.355, 11.742], [12.134, 9.272, 6.012], [6.286, 9.124, 10.346], [8.916, 2.038, 1.244], [10.344, 1.936, 6.883], [5.837, 4.7, 2.639], [9.358, 11.091, 2.959], [0.316, 7.722, 0.909], [3.48, 9.859, 13.067], [8.696, 3.435, 5.474], [4.051, 1.564, 4.499], [2.078, 11.946, 0.466]], "S": [[7.099, 2.037, 4.752], [2.922, 2.263, 12.2], [7.362, 10.816, 9.231], [3.572, 5.827, 11.467], [10.46, 5.485, 7.996], [0.534, 8.212, 11.706], [2.031, 6.968, 4.87], [10.07, 2.514, 9.175], [6.869, 1.162, 8.108], [5.483, 0.092, 11.506], [2.864, 8.036, 1.358], [4.503, 8.497, 7.326], [9.062, 8.645, 2.392], [5.069, 1.032, 2.035], [0.315, 12.626, 6.783], [7.081, 11.49, 3.353], [3.598, 4.556, 2.035], [10.757, 12.024, 9.362], [6.376, 6.29, 0.928]], "Te": [[9.544, 4.871, 3.212], [3.664, 12.321, 8.155], [12.772, 10.9, 1.289], [8.738, 7.852, 10.909], [6.387, 5.076, 8.617], [2.503, 10.987, 4.195], [9.343, 4.025, 12.462], [12.668, 1.452, 12.012], [3.288, 2.944, 7.035], [1.285, 6.269, 8.409], [1.559, 1.421, 3.08], [9.004, 13.048, 12.666], [1.329, 11.702, 10.929], [0.058, 4.933, 0.592], [12.714, 3.04, 6.198], [6.11, 10.187, 13.116], [11.91, 8.867, 8.585], [10.839, 1.193, 3.007], [9.965, 10.836, 5.731]]}}, "structure_relaxed_by_dft": {"cubic_cell_side_angstrom": 13.123, "positions_angstrom": {"Ga": [[3.417, 8.464, 3.72], [6.563, 2.316, 2.438], [7.078, 9.271, 2.501], [9.62, 7.438, 4.43], [6.102, 12.548, 9.552], [9.693, 7.659, 8.438], [3.092, 2.409, 1.353], [11.298, 12.906, 7.345], [2.671, 9.54, 8.164], [11.54, 0.193, 0.705], [3.972, 6.081, 0.464], [10.622, 0.953, 10.581]], "Ge": [[6.261, 9.057, 6.118], [7.537, 5.193, 6.447], [12.722, 3.639, 3.173], [4.538, 12.321, 5.396], [2.417, 9.41, 10.788], [12.104, 7.361, 4.435], [10.22, 6.182, 0.605], [0.753, 3.75, 9.143], [3.573, 6.196, 6.314], [5.236, 2.577, 9.14], [6.878, 11.501, 5.826], [1.88, 0.787, 8.427], [5.74, 7.994, 4.015], [6.976, 5.363, 11.544], [5.725, 5.689, 4.809], [8.214, 7.603, 6.496], [12.23, 10.354, 11.625], [11.513, 4.595, 9.927], [5.188, 2.049, 11.777], [1.119, 10.487, 6.349], [12.387, 5.814, 6.429], [1.757, 4.416, 11.448], [12.122, 9.262, 6.032], [6.248, 9.029, 10.472], [8.643, 2.127, 1.109], [10.369, 2.082, 6.963], [5.729, 4.598, 2.599], [9.596, 11.323, 3.102], [0.393, 7.721, 0.936], [3.465, 9.864, 13.087], [8.734, 3.235, 5.228], [4.309, 1.668, 4.639], [2.096, 12.007, 0.591]], "S": [[6.9, 1.768, 4.678], [2.804, 2.416, 12.173], [7.385, 10.725, 9.452], [3.465, 5.932, 11.432], [10.628, 5.53, 7.89], [0.518, 8.295, 11.681], [2.076, 7.053, 4.811], [10.122, 2.739, 9.211], [6.941, 1.225, 8.527], [4.881, 12.924, 11.391], [2.853, 8.008, 1.322], [4.472, 8.22, 7.458], [9.373, 8.948, 2.565], [4.932, 1.075, 1.489], [0.491, 12.712, 6.741], [7.215, 11.443, 3.435], [3.408, 4.591, 2.116], [10.772, 12.196, 9.415], [6.185, 6.133, 0.933]], "Te": [[9.124, 5.316, 2.856], [3.849, 12.004, 7.974], [12.733, 11.004, 1.281], [8.607, 7.575, 10.944], [6.158, 5.031, 8.685], [2.519, 10.971, 4.087], [9.283, 3.982, 12.416], [12.632, 1.693, 12.034], [3.482, 2.625, 7.017], [1.347, 6.174, 8.15], [1.257, 1.505, 2.922], [9.032, 13.112, 12.675], [1.339, 11.868, 11.038], [0.132, 4.986, 0.482], [12.732, 3.171, 6.122], [6.103, 10.061, 0.096], [12.05, 8.889, 8.635], [10.726, 1.675, 2.758], [10.123, 11.001, 5.852]]}}, "run_times": ["a learned potential's quench at 0.5 K/ps in LAMMPS, 4 melts to a run, 4 runs (400 atoms): 5,385 to 8,041 s each on 4 vCPUs (AMD EPYC, Intel Xeon).", "a learned potential's quench of 6 small cells in LAMMPS (83 atoms): 294 s on 4 vCPUs (AMD EPYC).", "r²SCAN-D3 relaxation, 6 runs (77 to 83 atoms): 162 to 381 s each on 16 vCPUs (Intel Xeon).", "r²SCAN-D3 single point, 6 runs (77 to 83 atoms): 13 to 28 s each on 16 vCPUs (Intel Xeon).", "HSE06 single point, 6 runs (77 to 83 atoms): 31 to 74 s each on 16 vCPUs (Intel Xeon)."]}